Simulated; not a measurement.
{"capacitor": "A film of polar (Pca2₁) ZrO₂ (001), 8 cation planes thick, at the polar bulk's lattice, between Si-ended NiSi₂(001) electrodes", "model": "It's a periodic stack at 0 K, which starts as one domain with abrupt, coherent interfaces, though the search may move their outermost anions. One slab of the electrode joins the film's top to the next image's bottom, which shorts the capacitor. The cell's area is 26.7 Å², each plane has 2 of the film's cations, and the electrodes are strained onto it. Unless a change is named, the film starts stoichiometric, with each face ending in half of a plane of O, one for each outermost cation. Polarisation is counted from the cubic fluorite's, with every O kept between its two planes of cations.", "method": "Plane-wave PAW DFT in VASP 6.6.1 at 520 eV, with 6 irreducible k-points, Gaussian smearing of 0.15 eV and no spin. For each face the learned potential PET-MAD proposed structures, from a basin-hopping search of the registry and the outermost atoms' places, at one orientation of the electrode. Where it found several low ones, they were ranked by three DFT steps each, in a film of 6 cation planes whose middle was held as in the bulk. The whole stack's atoms and its third cell vector were then relaxed in r²SCAN+rVV10, with PET-MAD proposing the steps. Every other method is a single point on that structure. A barrier is the distance from the Fermi level to the film's band edge, extrapolated to its outermost cations along the straight line of the electrostatic potential at its middle's atoms, whose slope is the field. In a polar (001) fluorite that line is fitted with a tail from each face, which falls to 31% a plane, so its field is the one that the middle would have without the faces' distortions. r²SCAN+rVV10's edges are those of a crystal that repeats the film's middle, on a Γ-centred mesh and without spin–orbit coupling. Each other method's edges are those, moved by its difference from r²SCAN+rVV10 in the bulk. r²SCAN+rVV10, PBEsol, LDA and RPBE, whose gaps are too small, are each self-consistent in the whole stack. The values with HSE06's edges keep r²SCAN+rVV10's potential and Fermi level in the stack. Here HSE06 is also self-consistent in the whole stack, electrode included, on a coarser mesh of 2 irreducible k-points. Its difference from r²SCAN+rVV10 on that mesh is added to r²SCAN+rVV10's values on the usual one. A hybrid isn't reliable in metals, so neither HSE06 value is a reference for the other. As a second code, Quantum ESPRESSO 7.5 repeats PBEsol on the same structure and k-points, with PseudoDojo's norm-conserving pseudopotentials at 84 Ry.", "known_errors": "These ideal interfaces miss our marks against measured ones, which are rough, oxidised and full of defects. Our 52 barriers with HSE06's edges are a mean of 0.6 eV (28%) off, counting three that we couldn't calculate as wholly wrong, and their changes between electrodes 0.47 eV (94%), with 71% of signs right. In GaN the Fermi level always came out too near the valence band, by up to 1.2 eV. In our own tests, HSE06 in the whole stack differed from its edges alone by a mean of 0.15 eV, and by up to 0.7 (25%). An electrode twice as thick moved two stacks' barriers by up to 0.07 eV (3%), and Quantum ESPRESSO matched VASP's PBEsol barriers to a mean of 0.01 eV (under 1%). Faces of nearly the same energy can have very different barriers, and the search can miss a lower one. Between HfO₂, Hf₀.₅Zr₀.₅O₂ and ZrO₂ on one electrode, beyond the usual shift between those films, 30% of the barriers differed by over 0.25 eV (14% of their mean), and the worst by 2.5 eV, which can reverse the change on switching. So such a difference may come from the face that was found, and not from the film or electrode.", "numerical_checks": "The relaxation took 5 DFT points, and left a largest force of 0.026 eV/Å. With the faces' tails fitted, r²SCAN+rVV10's voltage across the film, as the top's barrier less the bottom's, is -0.10 V, where a plain line gives -0.18. A single point with spin ended with no moment over 0.05 µB. A finer k-mesh moves PBEsol's barriers by up to 0.040 eV (1.0% of its gap), and the voltage across the film from 0.011 to -0.024 V.", "doubts": ["The electrode is strained by up to 5.8%."], "the_film's_bulk": {"lattice": "stress-free", "atoms_in_its_cell": 12, "that_cell's_r²SCAN+rVV10_edges_A": [5.269, 5.059, 5.081], "angles_deg": [90.0, 90.0, 90.0], "gaps_eV": {"r²SCAN+rVV10": 4.39, "PBEsol": 3.83, "LDA": 3.79, "RPBE": 3.93, "TASK": 5.1, "HSE06": 5.53}, "the_polar_phase's_r²SCAN+rVV10_polarisation_across_the_film_uC_per_cm2": 54.3, "its_PBEsol_optical_permittivity": 5.43}, "the_electrodes": {"crystal": "fluorite-type NiSi₂", "face": "Si-ended NiSi₂(001)", "r²SCAN+rVV10_bulk_a_b_c_A": [5.373, 5.373, 5.373], "principal_strains_to_fit_the_film_percent": [-1.9, -5.8], "atomic_planes": 7, "atoms_in_its_first_plane": {"Si": 4}}, "outcome_polarised_upwards": "It stays polar, with 99% of the bulk's polarisation across its middle.", "barriers_at_the_bottom_and_top_eV": {"HSE06's edges on r²SCAN+rVV10's line-up": {"for_electrons": [1.6, 1.5], "for_holes": [3.91, 4.01]}, "r²SCAN+rVV10": {"for_electrons": [1.19, 1.09], "for_holes": [3.18, 3.28]}, "PBEsol": {"for_electrons": [0.94, 0.95], "for_holes": [2.87, 2.86]}, "LDA": {"for_electrons": [0.88, 0.92], "for_holes": [2.89, 2.85]}, "RPBE": {"for_electrons": [1.01, 1.0], "for_holes": [2.9, 2.91]}, "HSE06 in the whole stack": {"for_electrons": [1.56, 1.35], "for_holes": [3.95, 4.16]}, "PBEsol in Quantum ESPRESSO": {"for_electrons": [0.94, 0.96], "for_holes": [2.88, 2.86]}}, "upward_field_in_the_film_MV_per_cm": {"r²SCAN+rVV10": -0.6, "PBEsol": 0.1, "LDA": 0.2, "RPBE": -0.1, "HSE06 in the whole stack": -1.2, "PBEsol in Quantum ESPRESSO": 0.1}, "barriers_on_the_coarser_mesh_eV": {"r²SCAN+rVV10": {"for_electrons": [1.21, 0.99], "for_holes": [3.17, 3.38]}, "HSE06": {"for_electrons": [1.58, 1.25], "for_holes": [3.94, 4.26]}}, "notes_on_the_results": {"doubts": ["In this stack, the bottom electrode's plane 1, counted from the film, rearranged, with atoms 0.6 Å (rms) from its crystal's sites."]}, "run_times": ["search for an interface's structure with the learned potential PET-MAD, 2 runs (46 atoms): 241 to 273 s each on 32 vCPUs (Intel Xeon).", "first relaxation of a capacitor with the learned potential PET-MAD, 5 runs (58 to 70 atoms): 9 to 20 s each on 8 vCPUs (AMD EPYC, Intel Xeon).", "PBEsol single points of a capacitor, and of a crystal that repeats its film's middle, in Quantum ESPRESSO (70 atoms): 590 s on 32 vCPUs (Intel Xeon)."]}